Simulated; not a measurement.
{"formula": "Rb2Cd2Po2S", "space_group": "C2/m", "property": "band gap", "method": {"name": "HSE06, without phonons or spin–orbit coupling, but for the values that name the coupling", "program": "dft", "known_error": "We have no test against measurement on compounds of Po or At, and in our tests on 56 of Tl, Pb or Bi, HSE06 without spin–orbit coupling missed the measured gap by 0.5 eV on average, and was usually too wide."}, "notes": ["The change that spin–orbit coupling makes to the gap is from HSE06 made self-consistent with it.", "In our tests on 16 gaps under 4 eV, HSE06 with the coupling was 0.2 eV narrower than measured on average, and it can be 1 eV narrower in an ionic crystal.", "The remaining notes are on the crystal's structure and ground state.", "Nearly all the compounds of Po from which the hull is built are copies of like elements' compounds, so a missing competing phase is likelier than usual."], "structure": {"cell": {"a": 14.61, "b": 4.665, "c": 8.612, "beta": 121.38}, "sites": [["Rb", "4i", 0.4483, 0, 0.7005], ["Cd", "4i", 0.189, 0, 0.0748], ["Po", "4i", 0.1825, 0, 0.7184], ["S", "2a", 0, 0, 0]], "relaxed_in": "r²SCAN+rVV10", "starting_structure": "a guess, made by putting other elements into another crystal's structure, with its cell estimated from like compounds, by learned potentials and a fit to DFT's volumes"}, "values": {"band_gap_eV": 1.68, "gap_type": "direct", "valence_top_at": "Γ", "conduction_bottom_at": "Γ", "least_direct_gap_eV": 1.68, "band_gap_with_spin_orbit_eV": 1.06, "least_direct_gap_with_spin_orbit_eV": 1.06}, "ground_state": {"method": "r²SCAN+rVV10", "program": "dft", "energy_above_hull_meV_per_atom": 0, "band_gap_eV": 1.38, "band_gap_with_spin_orbit_eV": 0.86, "magnetic_order": "none"}, "run_times": {"this_property": ["HSE06 single point with band energies (7 atoms, 72 k-points, bands at 4 k-points): 27 s on 16 vCPUs (Intel Xeon).", "HSE06 single point (7 atoms, 24 k-points): 6 s on 16 vCPUs (AMD EPYC).", "HSE06+SOC single point (7 atoms, 24 k-points): 5.3 min on 16 vCPUs (Intel Xeon).", "Together these used 94 vCPU-minutes."]}}